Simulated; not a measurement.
{"property": "nucleation of a metal on a surface: a small cluster, flat against heaped", "metal": "Rh", "atoms": 6, "substrate": "bare TiN(111), ending in Ti", "series": ["Rh clusters on bare TiN(111), ending in Ti, by the number of atoms", "Clusters of 6 atoms on bare TiN(111), ending in Ti, by the metal", "Clusters of 6 Rh atoms, by the substrate"], "slab": "The slab was cut from the bulk crystal, with 7 atomic layers, of which 4 are Ti. The lowest 3 are held at the bulk's places. A held layer of O covers its back. Its cell has 96 atoms. This slab's lowest state is magnetic in r²SCAN+rVV10, and more weakly so in RPBE, which wasn't checked against a measurement.", "method": "Plane-wave PAW DFT, with a dipole correction, a 3×3 k-mesh and 0.15 eV of Gaussian smearing, from which the energies are extrapolated to none. PBEsol (cutoff 510 eV) chose the structures. r²SCAN+rVV10 (570 eV) and RPBE (510 eV) relaxed those again wherever they give a value, with no wider search. All are on r²SCAN+rVV10's lattice. In the DFT code each final energy had a search for lower electronic states with collinear spins, which doesn't try every magnetic order. There is no spin–orbit, zero-point or thermal term, and no vibrations were calculated. The free atom is in each method's lowest state, which needn't be the real atom's.", "search": "The learned potentials PET-MAD-S v1.6.0 and PET-OMat-S v1.0.0 (with D3) and a third one relaxed 506 random, grown and altered starts, and any that split or came within 4.3 Å of its periodic image was dropped. PBEsol at 450 eV on a 2×2 k-mesh shifted off Γ began to relax 16 of their low structures, and went on with 3, of which 2 had the full settings. A potential also chose some of the relaxations' steps, but every structure here ends on DFT's own forces (at most 0.06 eV/Å, or 0.08 in the other relaxed methods).", "definitions": "A cluster is heaped if an atom sits on top of others, or stands over 1.2 Å above one and clearly further from the slab, so an upright one counts. Any other is called flat, and can be tilted, puckered or even three-dimensional. Either may be a saddle. One under which a bond of the slab has parted counts apart, as reacted. Reactions, alloying and defects weren't searched for. But for their difference, the energies are of the lower of flat and heaped, and a positive binding is a gain.", "known_errors": "This method missed our own marks against measurements. In r²SCAN+rVV10, dimers' binding on metals had a median error of 47% (0.09 eV; always guessing the measured median gives 34%), too strong in 6 of 14, with the right sign in 10 of 11 changes over 0.1 eV. Lone atoms' binding, nearly all on metals, had a median error of 26% (0.53 eV; always guessing the measured median gives 15%), too strong in 21 of 26, with the right sign in 48 of 62 changes over 0.1 eV. Whether the flat cluster of six is the lower gave the observed wetting in 50 of 59 pairs, and wrongly said 'wets' in 9 and 'does not wet' in 0, while guessing that metals alone are wetted gets 50. No nitride, silica or passivated face was among these. A search of twice the effort from another seed, on 25 random pairs of this sort, ended over 0.1 eV lower for 8 of 129 structures and as much higher for 1 (by at most 1.2 eV, or 11% of that one's binding against free atoms). It found 6 forms that the first hadn't, and missed 3. With a denser mesh (and a metal one layer thicker) or a wider sheet, the binding per atom of 12 clusters of four against free atoms moved by at most 0.09 eV (2%). Heaped less flat moved by at most 0.11 eV (10% of its mean size), but for one case whose new search missed the lowest heap, by 2.0 eV.", "doubts": ["Some of these results are doubtful; see the notes after them."], "energies_eV": {"heaped less flat, for the whole cluster (positive if flat is lower)": {"PBEsol": 3.66, "r²SCAN+rVV10": 3.7, "RPBE": 3.3}, "binding per atom, against lone adatoms": {"PBEsol": 0.14, "r²SCAN+rVV10": 0.25, "RPBE": 0.05}, "binding of the last atom, against a lone adatom": {"PBEsol": 0.3, "r²SCAN+rVV10": 0.31, "RPBE": -0.14}, "energy per atom over the bulk metal": {"PBEsol": -0.55, "r²SCAN+rVV10": -0.63, "RPBE": -0.81}, "binding per atom, against free atoms": {"PBEsol": 7.22, "r²SCAN+rVV10": 6.42, "RPBE": 5.8}, "binding against two clusters, of 4 and 2 atoms": {"PBEsol": 0.31, "r²SCAN+rVV10": 0.46, "RPBE": -0.09}, "binding against two clusters, of 3 and 3 atoms": {"PBEsol": 0.22, "r²SCAN+rVV10": 0.49, "RPBE": -0.14}}, "agreement_on_the_sign": {"heaped less flat, for the whole cluster (positive if flat is lower)": "all 3 methods agree", "binding per atom, against lone adatoms": "all 3 methods agree"}, "structures_in_PBEsol": {"surface_cell_ang": [[10.35, 0.0], [-5.17, 8.96]], "flat": {"shape": "planar", "raised_atoms": 0, "distances_between_neighbours_ang": [2.77, 2.77, 2.77, 2.77, 2.78, 2.78, 2.82, 2.82, 2.82], "each_atom's_nearest_in_the_slab_ang": ["Ti 2.47, Ti 2.52, Ti 2.52", "Ti 2.41, Ti 2.41, Ti 2.64", "Ti 2.47, Ti 2.52, Ti 2.52", "Ti 2.47, Ti 2.52, Ti 2.52", "Ti 2.41, Ti 2.41, Ti 2.63", "Ti 2.41, Ti 2.41, Ti 2.63"], "heights_over_the_clean_slab's_highest_atom_but_H_ang": [1.87, 1.85, 1.87, 1.87, 1.85, 1.85], "largest_move_of_a_slab_atom_but_H_ang": 0.07, "bader_charge_e": -4.84, "atoms'_Hirshfeld_moments_muB": [0.0, 0.0, 0.0, 0.0, 0.0, 0.0], "moment_of_the_cell_muB": 0.0, "work_function_eV": 4.42, "binding_within_the_cluster_lifted_off_and_frozen_eV": 15.8, "binding_of_that_frozen_cluster_to_the_slab_eV": 27.55, "distance_to_its_periodic_image_ang": 5.5, "atoms_from_its_middle_ang": ["Rh 1.63 0.00 0.01", "Rh 1.60 2.77 -0.01", "Rh -0.81 -1.41 0.01", "Rh -0.81 1.41 0.01", "Rh 1.60 -2.77 -0.01", "Rh -3.20 0.00 -0.01"], "nearest_slab_atoms_ang": ["Ti 0.02 2.94 -1.82", "Ti 0.02 -2.93 -1.82", "Ti 2.54 1.49 -1.82", "Ti -2.55 -1.45 -1.82", "Ti -2.55 1.46 -1.82", "Ti 2.54 -1.48 -1.82", "Ti 0.00 0.00 -1.85", "Ti -5.12 0.00 -1.80", "Ti 2.56 -4.43 -1.80", "Ti 2.56 4.44 -1.81", "N 0.87 1.51 -3.01", "N 0.87 -1.50 -3.01", "N -1.73 0.00 -3.01"]}, "heaped": {"shape": "three-dimensional", "raised_atoms": 1, "distances_between_neighbours_ang": [2.52, 2.53, 2.53, 2.7, 2.78, 2.78, 2.81, 2.81, 3.01], "each_atom's_nearest_in_the_slab_ang": ["Ti 2.35, Ti 2.45, Ti 2.57", "Ti 2.51, Ti 2.51, Ti 2.62", "Ti 2.35, Ti 2.45, Ti 2.57", "Ti 2.39, Ti 2.45, Ti 2.59", "Ti 2.39, Ti 2.45, Ti 2.59", "Ti 4.10"], "heights_over_the_clean_slab's_highest_atom_but_H_ang": [1.81, 1.93, 1.81, 1.87, 1.87, 3.84], "largest_move_of_a_slab_atom_but_H_ang": 0.09, "bader_charge_e": -4.34, "atoms'_Hirshfeld_moments_muB": [0.0, 0.0, 0.0, 0.0, 0.0, 0.0], "moment_of_the_cell_muB": 0.0, "work_function_eV": 4.35, "binding_within_the_cluster_lifted_off_and_frozen_eV": 16.43, "binding_of_that_frozen_cluster_to_the_slab_eV": 23.26, "distance_to_its_periodic_image_ang": 5.6, "atoms_from_its_middle_ang": ["Rh 2.63 1.54 -0.38", "Rh 0.16 0.27 -0.26", "Rh 0.02 3.05 -0.38", "Rh 0.10 -2.54 -0.32", "Rh -2.24 -1.18 -0.32", "Rh -0.66 -1.14 1.65"], "nearest_slab_atoms_ang": ["Ti 3.54 0.32 -2.16", "Ti -1.50 3.23 -2.16", "Ti -1.54 0.23 -2.11", "Ti 0.97 -1.21 -2.11", "Ti 1.03 1.78 -2.21", "Ti -1.55 -2.69 -2.13", "Ti 0.98 4.68 -2.12", "Ti 3.56 3.19 -2.12", "Ti 0.97 -4.17 -2.14", "Ti -4.09 -1.25 -2.14", "N -0.72 1.76 -3.33", "N 1.88 0.25 -3.33", "N -0.71 -1.23 -3.31"]}}, "lone_adatom": {"binding_against_the_free_atom_eV": {"PBEsol": 7.08, "r²SCAN+rVV10": 6.17, "RPBE": 5.75}, "in_PBEsol": {"each_atom's_nearest_in_the_slab_ang": ["Ti 2.42, Ti 2.42, Ti 2.43"], "heights_over_the_clean_slab's_highest_atom_but_H_ang": [1.81], "largest_move_of_a_slab_atom_but_H_ang": 0.08, "bader_charge_e": -1.08, "atoms'_Hirshfeld_moments_muB": [0.0], "moment_of_the_cell_muB": 2.6, "work_function_eV": 4.45}}, "free_atom's_unpaired_electrons": {"PBEsol": 3.0, "r²SCAN+rVV10": 3.0, "RPBE": 3.0}, "bulk_metal_cohesive_energy_eV": {"PBEsol": 6.67, "r²SCAN+rVV10": 5.79, "RPBE": 4.99}, "clean_slab_in_PBEsol": {"work_function_eV": 4.6}, "other_runs": "Those of the lone adatom, the clean slab and the other references are in this pair's record of two atoms, and each smaller cluster's in its own.", "notes_on_the_results": {"doubts": ["Under the lone adatom, the slab's own moment changed by -4 μB in PBEsol.", "Under the flat cluster of 5, the slab's own moment changed by -7 μB in PBEsol.", "With 4, 5 and 6 Rh a learned potential gave a lower structure that came too near its periodic image, such as an endless chain, so a larger cell may hold a lower and longer shape.", "The program questioned the state or energy of the lone adatom in r²SCAN+rVV10 (unconfirmed_state) and the lone adatom in RPBE (unconfirmed_state).", "The clean slab is magnetic in PBEsol, r²SCAN+rVV10 and RPBE, which may be an artefact, and the energies there include whatever of that magnetism the metal quenches."]}, "run_times": ["relaxations with a learned potential, and not DFT, 5 runs (102 atoms): 1 to 28 s each on one shared H100.", "search for a cluster's structures on the learned potential PET-MAD-S v1.6.0 (102 atoms): 607 s on 8 vCPUs (AMD EPYC).", "search for a cluster's structures on the learned potential PET-OMat-S v1.0.0 (102 atoms): 592 s on 8 vCPUs (AMD EPYC).", "PBEsol points of a first look at a cluster, in the DFT code, 6 runs (102 atoms): 177 to 210 s each on 16 vCPUs (AMD EPYC).", "PBEsol points of a first look at a cluster (first steps chosen on PET-OMat-S v1.0.0, corrected to them), in the DFT code, 7 runs (102 atoms): 185 to 276 s each on 16 vCPUs (AMD EPYC).", "PBEsol points of a first look at a cluster (first steps chosen on PET-MAD-S v1.6.0, corrected to them), in the DFT code, 3 runs (102 atoms): 197 to 212 s each on 16 vCPUs (AMD EPYC).", "PBEsol points that relax a cluster (first steps chosen on PET-OMat-S v1.0.0, corrected to them), in the DFT code, 2 runs (102 atoms): 238 to 401 s each on 16 vCPUs (AMD EPYC).", "PBEsol points that relax a cluster, with the search for lower states (first steps chosen on PET-OMat-S v1.0.0, corrected to them), in the DFT code, 2 runs (102 atoms): 351 to 520 s each on 32 vCPUs (AMD EPYC).", "r²SCAN+rVV10 points that relax a cluster, with the search for lower states (first steps chosen on PET-OMat-S v1.0.0, corrected to them), in the DFT code, 2 runs (102 atoms): 927 to 998 s each on 32 vCPUs (AMD EPYC).", "RPBE points that relax a cluster, with the search for lower states (first steps chosen on PET-OMat-S v1.0.0, corrected to them), in the DFT code, 2 runs (102 atoms): 406 to 459 s each on 32 vCPUs (AMD EPYC, Intel Xeon).", "PBEsol single points of a cluster lifted off its slab, with the search for lower states, in the DFT code, 2 runs (6 atoms): 95 to 167 s each on 8 vCPUs (AMD EPYC)."]}